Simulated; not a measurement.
{"formula": "RaLa2H8", "space_group": "Immm", "property": "Bader charges", "method": {"name": "r²SCAN, with Bader's analysis of the density", "program": "our DFT code", "known_error": "In our tests on over 100 crystals, our DFT code's and VASP's mean charges of an element differed by 0.01 e in the median, and by about 0.3 e at most, in perchlorates, where our DFT code's match a calculation with all the electrons."}, "notes": ["Sites are numbered by element in the order of the structure's list, and are given only where an element's atoms differ by 0.05 e or more.", "A Bader charge is not an oxidation state: in a salt it's usually smaller, and in an alloy it also counts how the atoms share the space.", "Our own script averages the atoms' charges, and gives any maximum of the density on a bond between two like atoms of a non-metal or metalloid to those atoms.", "The values leave out spin–orbit coupling.", "The remaining notes are on the crystal's structure and ground state.", "Nearly all the compounds of Ra from which the hull is built are copies of like elements' compounds, so a missing competing phase is likelier than usual.", "The gap in r²SCAN is typically 20 to 30% too narrow, by our tests."], "structure": {"cell": {"a": 4.015, "b": 6.062, "c": 12.223}, "sites": [["Ra", "2a", 0, 0, 0], ["La", "4i", 0, 0, 0.3177], ["H", "4h", 0, 0.1879, 0.5], ["H", "4j", 0.5, 0, 0.1779], ["H", "8l", 0, 0.2831, 0.1682]], "relaxed_in": "r²SCAN", "starting_structure": "a guess, made by putting other elements into another crystal's structure, with its cell estimated from like compounds, by learned potentials and a fit to DFT's volumes"}, "values": {"mean_charges_e": {"Ra": 1.43, "La": 1.88, "H": -0.65}, "charges_of_unlike_sites_e": {"H1": -0.67, "H2": -0.61, "H3": -0.66}, "mean_basin_volumes_Å3": {"Ra": 27.8, "La": 21.0, "H": 9.9}}, "ground_state": {"method": "r²SCAN", "program": "our DFT code", "energy_above_hull_meV_per_atom": 24, "magnetic_order": "none"}, "run_times": {"this_property": ["Our DFT code, r²SCAN single point with Bader charges (11 atoms, 243 k-points): 19 s on 4 vCPUs (Intel Xeon)."]}}